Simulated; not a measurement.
{"formula": "Y3NCl6", "space_group": "P-1", "property": "orbital make-up of the electronic states", "method": {"name": "r²SCAN, with Löwdin's projections of the states", "program": "our DFT code", "known_error": "In our tests on 61 crystals, our DFT code and VASP agreed within 0.05 eV on a centre and 1 point on a share nine times in ten, but another choice of orbitals often changes a share by 10 to 60% of itself, and typically moves a centre by 0.1 eV, or by 0.3 for an early metal's d and 0.7 for a metal's p."}, "notes": ["Our DFT code projects the states on free atoms' orbitals, made orthogonal by Löwdin's method, and our own script averages over energy, so counts and shares are approximate.", "A shell's centre is the mean energy of the middle 80% of its filled states, over all its element's atoms, and its marks are the means around their 10% and 90% points. Its count includes its share of the bonds, so a formally empty shell has one too.", "What a shell has below the lowest energy that is counted, as in the 2s bands of N, O and F, is left out, so its count can be short.", "Energies are from the valence-band top, and states are counted down to −12 eV. A shell may have gaps between its marks, so its centre is a mean and needn't be a level. Weight in a distant band can pull a mark far out, and the centre too.", "The shares of the highest filled and the lowest empty state are means over any states that are degenerate with them. Those within 0.3 eV can differ, since a flatter band nearby can outweigh that state.", "The rest of the states lies in shells that aren't named, such as most elements' outer s, or in no orbital, as between the atoms. Most metals' empty p shells aren't projected on, so their neighbours' counts and shares take in part of that weight.", "The d shell of Y is wide enough to take in part of the neighbours' states, so its weight in the filled states can be too high.", "The remaining notes are on the crystal's structure and ground state.", "The gap of a halide in r²SCAN is typically 25 to 35% too narrow, by our tests."], "values": {"filled_shells": {"Y 4d": {"electrons_per_atom": 1.4, "centre_eV": -2.39, "lower_mark_eV": -6.4, "upper_mark_eV": -0.4}, "N 2p": {"electrons_per_atom": 4.1, "centre_eV": -0.57, "lower_mark_eV": -2.1, "upper_mark_eV": -0.1}, "Cl 3p": {"electrons_per_atom": 5.4, "centre_eV": -2.46, "lower_mark_eV": -3.8, "upper_mark_eV": -1.2}}, "shares_within_0.3_eV_of_the_valence_band_top_percent": {"N 2p": 61, "Cl 3p": 20, "Y 4d": 16, "the rest": 3}, "shares_within_0.3_eV_of_the_conduction_band_bottom_percent": {"Y 4d": 86, "Cl 3p": 6, "N 2p": 1, "the rest": 8}, "shares_of_the_highest_filled_state_percent": {"N 2p": 62, "Cl 3p": 24, "Y 4d": 11, "the rest": 4}, "shares_of_the_lowest_empty_state_percent": {"Y 4d": 86, "Cl 3p": 5, "N 2p": 1, "the rest": 8}}, "structure": {"cell": {"a": 7.031, "b": 8.107, "c": 9.721, "alpha": 76.09, "beta": 70.98, "gamma": 65.71}, "sites": [["Y", "2i", 0.2623, 0.0803, 0.1252], ["Y", "2i", 0.2818, 0.0696, 0.7237], ["Y", "2i", 0.4095, 0.4094, 0.8186], ["N", "2i", 0.4068, 0.1303, 0.8803], ["Cl", "1a", 0, 0, 0], ["Cl", "1c", 0, 0.5, 0], ["Cl", "2i", 0.1652, 0.7607, 0.2879], ["Cl", "2i", 0.1761, 0.7806, 0.7061], ["Cl", "2i", 0.2864, 0.3935, 0.5944], ["Cl", "2i", 0.3025, 0.0813, 0.4093], ["Cl", "2i", 0.4637, 0.3258, 0.1057]], "relaxed_in": "r²SCAN", "starting_structure": "a guess, made by putting other elements into another crystal's structure, and relaxing or resizing it with learned potentials"}, "ground_state": {"method": "r²SCAN", "program": "our DFT code", "energy_above_hull_meV_per_atom": 3, "magnetic_order": "none"}, "run_times": {"this_property": ["Our DFT code, r²SCAN single point with density of states (20 atoms, 48 k-points, 432-point k-mesh for the density of states): 75 s on 16 vCPUs (Intel Xeon)."]}}